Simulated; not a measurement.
{"formula": "Sr2Bi2O7", "space_group": "Imma", "property": "pair of antisites", "of": {"defect": "Bi and Sr on each other's sites", "charge": 0}, "method": {"name": "r²SCAN supercell, relaxed in a fixed cell", "program": "dft", "known_error": "It wasn't checked against measurement; in our tests larger cells changed it by up to 0.52 eV, and may change it by more where the two atoms aren't neighbours or leave their sites."}, "notes": ["Two nearby atoms of unlike elements, from among Bi and Sr, were exchanged in a supercell of 88 atoms that repeats every 11.1 Å, and all atoms were relaxed in the fixed cell.", "Only the neutral defect was calculated, though in a crystal with a gap a charged one may cost less.", "An element's sites are numbered in the order in which the structure lists them.", "The values leave out spin–orbit coupling."], "structure": {"cell": {"a": 7.814, "b": 10.811, "c": 7.892}, "sites": [["Sr", "4a", 0, 0, 0], ["Sr", "4c", 0.25, 0.25, 0.25], ["Bi", "4b", 0, 0, 0.5], ["Bi", "4d", 0.25, 0.25, 0.75], ["O", "4e", 0, 0.25, 0.8526], ["O", "8h", 0, 0.0949, 0.2747], ["O", "16j", 0.2115, 0.1185, 0.5599]], "relaxed_in": "r²SCAN", "starting_structure": "a guess, made by putting other elements into another crystal's structure, and relaxing or resizing it with learned potentials"}, "values": {"energy_to_exchange_two_nearby_atoms_eV": 3.47}, "ground_state": {"method": "r²SCAN", "program": "dft", "energy_above_hull_meV_per_atom": 0, "magnetic_order": "none"}, "notes_on_the_results": {"notes": ["The cheapest pair is Bi1–Sr1 (3.95 Å), whose exchange takes 3.47 eV.", "The mean distance to the atoms that were nearest to each site goes from 2.11 to 2.42 Å with Sr on Bi1's site (6 O) and from 2.56 to 2.41 Å with Bi on Sr1's site (6 O, which end at 2.07 to 2.70 Å). Those atoms are each site's nearest before the swap, and needn't be so afterwards. The distances that shorten by 0.4 Å or more, to under 3.6 Å, are 1 Bi–O from 2.94 to 2.33 Å, 1 O–O from 3.73 to 3.13 Å and 1 O–O from 3.86 to 3.35 Å.", "The crystal's gap in r²SCAN is 0.79 eV, and the swap leaves no level deep in it, and no free electrons or holes. Its filled levels lie up to about 0.2 eV above the valence band.", "A learned potential (PET-OMat) gave DFT its first guesses. It also pushed the atoms around this pair to look for other minima, and the lowest that it reached in that way led DFT to a higher form. Also relaxed: Bi1–Sr1 (3.91 Å), 0.04 eV higher; Bi1–Sr2 (3.87 Å), 0.12 eV higher; Bi1–Sr1 (3.95 Å) from a pushed guess, 0.18 eV higher; Bi2–Sr1 (3.87 Å), 0.23 eV higher; Bi2–Sr2 (3.95 Å), 1.05 eV higher.", "The remaining notes are on the crystal's structure and ground state.", "At its size, the gap in r²SCAN is typically 20 to 40% too narrow, by our tests, and can be under half the real one."]}, "run_times": {"this_property": ["The learned potential PET-OMat, relaxations of a supercell with an antisite pair (88 atoms, 5 defect positions): 2.4 min on 16 vCPUs (AMD EPYC).", "r²SCAN relaxation in a fixed cell, 11 runs (88 atoms, 2×2×2 k-mesh): from 31 s (5 steps) to 2.9 min (spin-polarised, 12 steps) on 16 vCPUs (AMD EPYC), summing to 13 min.", "r²SCAN single point, 15 runs (88 atoms, spin-polarised): from 41 s (2×2×2 k-mesh) to 4.0 min (32 k-points) on 16 vCPUs (AMD EPYC), summing to 20 min.", "r²SCAN single point, 2 runs (22 atoms): 12 s (32 k-points) and 25 s (128 k-points) on 4 vCPUs (AMD EPYC).", "Together these used 9.3 vCPU-hours.", "Its runs, timed or not, include those on the perfect crystal."]}}